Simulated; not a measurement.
{"material": "I4/mmm TiAl₃(001) on F-43m YNiBi(110)", "family": "metals on semiconductors and insulators", "design": {"substrate": "YNiBi", "film": "TiAl3", "fit": 1}, "method": "One abrupt interface between two stoichiometric slabs in vacuum, at 0 K, with the film strained to the substrate. Each crystal was relaxed beforehand in r²SCAN+rVV10 in VASP. The learned potential PET-MAD ranked its faces and endings, and with D3 chose the arrangement, and but for a ferromagnet set the film's thinning and inner displacements and each slab's far face, which DFT holds as they are. r²SCAN+rVV10 in our DFT code (PAW, 480 eV, dipole correction) relaxed up to 6 Å on each side of the interface, and the same atoms of each slab alone, for up to three pairs of endings. The values are those of the pair with the highest work of separation less what its two cuts cost in the potential. Band edges are those of the unstrained bulk crystals in HSE06, plus any spin–orbit shift from r²SCAN in VASP, lined up by the atoms' potentials in each slab's middle, and followed to the interface along any field there.", "check_against_measurements": {"summary": "The barriers were compared with published measurements on 249 pairs, whatever face was measured and with a pair's two barriers related by its measured gap, and were 0.45 eV off for electrons and 0.53 for holes (root mean square), with the largest misses on wide gaps. Their differences between two substrates under one metal beat predicting none, though for electrons only narrowly without the gaps of over 5 eV, but those between two metals on one substrate didn't: they were 0.44 eV off against 0.38, though 70% of those measured at 0.2 eV or more had the right sign. The works were compared with those of 62 pairs, mostly from liquid drops on ceramics or glass and then raised by 28% (the median by which the solid metals' calculated surface energies exceed their liquids' measured surface tensions), and were 0.76 J/m² too high on average, most of all on nitrides, SiC and diamond, and their differences were worse than predicting none (1.04 against 0.54 J/m²). The dipole is unchecked. Where two metals' barriers were calculated to differ by 0.65 eV or more, the measured difference was typically a third of that, so a ranking of metals is the calculation's, and may not hold in real contacts. The 25 electron barriers that were calculated at 0.6 eV or less, with 1.5 eV or more for holes, were 0.5 eV too low on average. About a fifth of the library was added after this comparison: most of its magnets, ordered alloys and semimetals, every crystal of over 24 atoms, and those with Pr, Nd or a noble gas. Eleven electron barriers with those metals, seven of them Cr's, were then 0.77 eV off, or 0.43 without Cr on BN, which was 2.2 eV too low. Three more were stopped unfinished.", "properties": {"electron barrier": {"bar": "missed, with an error in a change of substrate of 0.63 eV, against a bar of 0.40 and 1.31 for predicting no change", "least_change_taken_as_resolved": "0.65 eV"}, "hole barrier": {"bar": "missed, with an error in a change of substrate of 0.80 eV, against a bar of 0.40 and 1.71 for predicting no change", "least_change_taken_as_resolved": "0.8 eV"}}, "failed": {"a barrier's change between two metals on one substrate": "an error of 0.44 eV, against a bar of 0.40 and 0.38 for predicting no change", "work of separation": "an error in a change of 1.04 J/m², against a bar of 0.45 and 0.54 for predicting no change"}}, "known_limit": "Against measurements of liquid metals on crystals with a gap, this method's works of separation did worse than predicting no change. They are those of ideal, clean faces, and can be many times the measured ones, above all on diamond, SiC and nitrides. Where a line on other endings gives only their values, their warnings weren't printed. Such an ending may have a field, charge in its bands, next to no gap or rearranged atoms, as about half of those in a test of junctions did. Our DFT code often warns that a k-mesh, which is shifted off Γ, lacks the crystal's symmetry. For 107 bulk crystals with that warning, the HSE06 gaps were within 0.1 eV of VASP's. Its effect on the slabs is untested.", "warnings": ["Spin–orbit coupling may close or invert YNiBi's gap, which these edges don't allow for, so they may be out by a few tenths of an eV.", "Nothing tests whether the two crystals would react, or whether this interface could be grown. Other faces, endings or oxygen contents can give very different values."], "caution": "Some of these results are doubtful; see the notes after them.", "substrate": {"formula": "YNiBi", "space_group": "F-43m", "lattice_lengths_A": [6.427, 6.427, 6.427], "face": "(110)", "cells_in_the_ending": 1, "outer_planes_before_relaxing": "YNiBi, YNiBi at 2.3 Å", "hse06_gap_eV": 0.22, "spin_orbit_coupling_included": true, "bare_ionisation_energy_eV": 3.67, "bare_electron_affinity_eV": 3.45}, "film": {"formula": "TiAl3", "space_group": "I4/mmm", "lattice_lengths_A": [3.816, 3.816, 8.548], "face": "(001)", "cells_in_the_ending": 1, "outer_planes_before_relaxing": "TiAl, Al₂ at 2.1 Å", "bare_work_function_eV": 4.33}, "fit": "6 cells of TiAl₃(001) on 3 of YNiBi(110), with [100] along [1-1-2], in 87.6 Å² and 162 atoms; the film is strained by +3.1% and −2.7% in the plane and +0.3% along its normal", "values": {"electron_barrier_eV": 0.23, "hole_barrier_eV": -0.01, "work_of_separation_J_per_m2": 2.33, "shortest_distance_across_A": 2.4, "interface_dipole_eV": 0.65}, "standard_errors": {"work_of_separation_J_per_m2": 0.09, "electron_barrier_eV": 0.2, "hole_barrier_eV": 0.2, "interface_dipole_eV": 0.04, "shortest_distance_across_A": 0.03}, "definitions": {"electron_barrier_eV": "The substrate's conduction edge less the Fermi level.", "hole_barrier_eV": "The Fermi level less the substrate's valence edge.", "work_of_separation_J_per_m2": "The energy to part the interface into two relaxed slabs, with the film still strained.", "shortest_distance_across_A": "The shortest distance between an atom of the substrate and one of the film.", "interface_dipole_eV": "How far joining raises the film's levels against the substrate's, from where a common vacuum level puts them.", "standard_errors": "Rough allowances for tied endings, a field in a slab or charge in r²SCAN's bands. They aren't statistical, and leave out the method's own error."}, "search": ["the learned potential PET-MAD, with D3's dispersion, relaxed 32 placings of 2 pairs of endings, and has a work of separation of 2.29 J/m² for this one", "YNiBi ends, before relaxing and in one cell of its face, in YNiBi, YNiBi at 2.3 Å", "TiAl₃ ends, before relaxing and in one cell of its face, in TiAl, Al₂ at 2.1 Å"], "other_endings": ["in the same DFT with TiAl₃ ending in Al₂, TiAl at 2.1 Å, which ranks 0.20 J/m² behind: electron barrier 0.20 eV, hole barrier 0.02 eV, dipole +0.58 eV and work of separation 2.15 J/m²", "another pair of endings ties with the first, in this ranking or in the potential's alone, so its values could have come first"], "bonding": "shortest distance across 2.40 Å (Al–Ni, the film's atom first); contacts within 1.17 times their covalent radii and 0.7 Å of both atoms' shortest: Al–Ni 4.6 per nm² at 2.40–2.51 Å, Ti–Ni 5.7 per nm² at 2.40–2.86 Å, Ti–Bi 3.4 per nm² at 2.75–3.23 Å, Al–Y 2.3 per nm² at 2.92–3.02 Å, Al–Bi 1.1 per nm² at 3.04 Å, Ti–Y 1.1 per nm² at 3.43 Å", "structure": {"cell_A": [[4.545, 6.427, 0.0], [-9.09, 6.427, 0.0], [0.0, 0.0, 48.0]], "symbols": "Y Ni Bi Y Ni Bi Y Ni Bi Y Ni Bi Y Ni Bi Y Ni Bi Y Ni Bi Y Ni Bi Y Ni Bi Y Ni Bi Y Ni Bi Y Ni Bi Y Ni Bi Y Ni Bi Y Ni Bi Y Ni Bi Y Ni Bi Y Ni Bi Y Ni Bi Y Ni Bi Y Ni Bi Y Ni Bi Y Ni Bi Y Ni Bi Y Ni Bi Y Ni Bi Y Ni Bi Y Ni Bi Y Ni Bi Y Ni Bi Al Al Ti Al Al Al Ti Al Al Al Ti Al Al Al Ti Al Al Al Ti Al Al Al Ti Al Al Al Ti Al Al Al Ti Al Al Al Ti Al Al Al Ti Al Al Al Ti Al Al Al Ti Al Al Al Ti Al Al Al Ti Al Al Al Ti Al Al Al Ti Al Al Al Ti Al Al Al Ti Al", "substrate_atoms": 90, "positions_from_the_learned_potential_A": [[-2.28, 9.63, 7.26], [-4.55, 7.96, 7.41], [-2.27, 6.47, 7.09], [-4.55, 6.43, 9.47], [-2.27, 11.25, 9.46], [-4.55, 9.66, 9.49], [-2.27, 9.64, 11.77], [-4.54, 8.03, 11.77], [-2.27, 6.43, 11.77], [-4.54, 6.43, 14.04], [-2.27, 11.25, 14.04], [-4.54, 9.64, 14.04], [-2.27, 9.64, 16.32], [-4.54, 8.03, 16.32], [-2.27, 6.43, 16.32], [-4.54, 6.43, 18.59], [-2.27, 11.25, 18.59], [-4.54, 9.64, 18.59], [-2.27, 9.64, 20.86], [-4.54, 8.03, 20.86], [-2.27, 6.43, 20.86], [-4.56, 6.42, 23.13], [-6.81, 4.82, 23.13], [-4.56, 9.64, 23.13], [-2.26, 9.7, 25.37], [-4.56, 8.0, 25.36], [-2.25, 6.47, 25.34], [-4.41, 6.28, 27.66], [-6.83, 4.95, 28.27], [-4.45, 9.54, 27.57], [-6.82, 9.63, 7.26], [-0.0, 1.53, 7.41], [-6.82, 6.47, 7.09], [-4.55, 12.85, 9.47], [2.27, 4.82, 9.46], [-0.0, 3.23, 9.49], [-6.82, 9.64, 11.77], [0.0, 1.61, 11.77], [-6.82, 6.43, 11.77], [0.0, 0.0, 14.04], [2.27, 4.82, 14.04], [0.0, 3.21, 14.04], [2.27, 3.21, 16.32], [0.0, 1.61, 16.32], [-6.82, 6.43, 16.32], [0.0, 0.0, 18.59], [2.27, 4.82, 18.59], [0.0, 3.21, 18.59], [2.27, 3.21, 20.86], [0.0, 1.61, 20.86], [-6.82, 6.43, 20.86], [-9.07, 6.42, 23.12], [2.27, 4.82, 23.12], [-0.01, 3.22, 23.16], [2.28, 3.3, 25.44], [0.02, 1.59, 25.35], [-6.82, 6.45, 25.48], [4.35, 6.26, 27.68], [2.37, 4.28, 28.5], [0.11, 3.03, 27.67], [-2.28, 3.21, 7.26], [-0.0, 7.96, 7.41], [2.27, 6.47, 7.09], [-0.0, 6.43, 9.47], [-2.27, 4.82, 9.46], [-4.55, 3.23, 9.49], [-2.27, 3.21, 11.77], [-0.0, 8.03, 11.77], [2.27, 6.43, 11.77], [0.0, 6.43, 14.04], [-2.27, 4.82, 14.04], [-4.54, 3.21, 14.04], [-2.27, 3.21, 16.32], [-0.0, 8.03, 16.32], [2.27, 6.43, 16.32], [0.0, 6.43, 18.59], [-2.27, 4.82, 18.59], [0.0, 9.64, 18.59], [-2.27, 3.21, 20.86], [-0.0, 8.03, 20.86], [2.27, 6.43, 20.86], [-0.0, 6.43, 23.11], [-2.27, 4.8, 23.15], [-4.52, 3.23, 23.14], [-2.29, 3.29, 25.58], [0.01, 8.04, 25.37], [2.27, 6.5, 25.33], [0.02, 6.19, 27.62], [-2.31, 3.59, 28.7], [-0.25, 9.43, 27.79], [2.65, 7.18, 40.91], [-2.27, 3.43, 40.91], [-0.76, 2.36, 38.87], [1.14, 8.25, 38.81], [-2.27, 3.43, 36.73], [2.65, 7.18, 36.7], [1.13, 8.26, 34.59], [-0.77, 2.37, 34.59], [2.61, 7.23, 32.5], [-2.27, 3.44, 32.44], [-1.47, 7.75, 30.25], [1.21, 8.23, 30.18], [-3.41, 11.47, 40.91], [0.76, 1.29, 40.91], [-6.82, 6.64, 38.87], [4.17, 6.11, 38.81], [0.76, 1.29, 36.73], [-3.41, 11.47, 36.7], [4.16, 6.11, 34.6], [-6.81, 6.64, 34.61], [-3.41, 11.45, 32.51], [0.77, 1.29, 32.49], [1.54, 5.56, 30.34], [4.14, 6.12, 30.61], [-0.38, 9.32, 40.91], [-5.3, 5.58, 40.91], [-3.79, 4.5, 38.87], [-1.89, 10.39, 38.81], [-5.3, 5.57, 36.73], [-0.38, 9.32, 36.7], [-1.88, 10.38, 34.59], [-3.78, 4.5, 34.58], [-0.34, 9.3, 32.41], [-5.32, 5.57, 32.46], [-4.59, 9.9, 30.3], [-1.95, 10.41, 30.44], [0.38, 3.97, 40.91], [0.0, 6.65, 40.91], [1.52, 5.57, 38.87], [-1.14, 5.04, 38.81], [0.0, 6.64, 36.73], [0.38, 3.97, 36.7], [-1.14, 5.04, 34.59], [1.5, 5.58, 34.59], [0.35, 3.98, 32.45], [-0.0, 6.66, 32.45], [-3.85, 4.54, 30.31], [-1.18, 5.06, 30.29], [-5.68, 8.25, 40.91], [3.03, 4.51, 40.91], [-4.54, 9.86, 38.87], [1.89, 2.89, 38.81], [3.03, 4.5, 36.73], [-5.68, 8.25, 36.7], [1.89, 2.9, 34.59], [-4.54, 9.85, 34.6], [-5.68, 8.26, 32.49], [3.01, 4.5, 32.5], [-0.72, 2.32, 30.33], [1.91, 2.89, 30.44], [-2.65, 6.11, 40.91], [-3.03, 8.79, 40.91], [-1.51, 7.71, 38.87], [-4.17, 7.18, 38.81], [-3.03, 8.79, 36.73], [-2.65, 6.11, 36.7], [-4.16, 7.17, 34.59], [-1.51, 7.71, 34.58], [-2.62, 6.09, 32.45], [-3.01, 8.79, 32.44], [-6.84, 6.6, 30.26], [-4.16, 7.22, 30.5]], "relaxed_positions_A": [[-2.28, 9.63, 7.26], [-4.55, 7.96, 7.41], [-2.27, 6.47, 7.09], [-4.55, 6.43, 9.47], [-2.27, 11.25, 9.46], [-4.55, 9.66, 9.49], [-2.27, 9.64, 11.77], [-4.54, 8.03, 11.77], [-2.27, 6.43, 11.77], [-4.54, 6.43, 14.04], [-2.27, 11.25, 14.04], [-4.54, 9.64, 14.04], [-2.27, 9.64, 16.32], [-4.54, 8.03, 16.32], [-2.27, 6.43, 16.32], [-4.54, 6.43, 18.59], [-2.27, 11.25, 18.59], [-4.54, 9.64, 18.59], [-2.27, 9.64, 20.86], [-4.54, 8.03, 20.86], [-2.27, 6.43, 20.86], [-4.56, 6.41, 23.13], [-6.81, 4.82, 23.14], [-4.56, 9.63, 23.13], [-2.26, 9.68, 25.35], [-4.57, 8.01, 25.37], [-2.26, 6.46, 25.34], [-4.41, 6.27, 27.66], [-6.86, 4.94, 28.12], [-4.43, 9.49, 27.57], [-6.82, 9.63, 7.26], [-0.0, 1.53, 7.41], [-6.82, 6.47, 7.09], [-4.55, 12.85, 9.47], [2.27, 4.82, 9.46], [-0.0, 3.23, 9.49], [-6.82, 9.64, 11.77], [0.0, 1.61, 11.77], [-6.82, 6.43, 11.77], [0.0, 0.0, 14.04], [2.27, 4.82, 14.04], [0.0, 3.21, 14.04], [2.27, 3.21, 16.32], [0.0, 1.61, 16.32], [-6.82, 6.43, 16.32], [0.0, 0.0, 18.59], [2.27, 4.82, 18.59], [0.0, 3.21, 18.59], [2.27, 3.21, 20.86], [0.0, 1.61, 20.86], [-6.82, 6.43, 20.86], [-9.07, 6.42, 23.12], [2.27, 4.82, 23.11], [-0.01, 3.21, 23.16], [2.28, 3.29, 25.43], [0.02, 1.59, 25.36], [-6.84, 6.45, 25.5], [4.31, 6.26, 27.7], [2.38, 4.23, 28.51], [0.11, 3.03, 27.64], [-2.28, 3.21, 7.26], [-0.0, 7.96, 7.41], [2.27, 6.47, 7.09], [-0.0, 6.43, 9.47], [-2.27, 4.82, 9.46], [-4.55, 3.23, 9.49], [-2.27, 3.21, 11.77], [0.0, 8.03, 11.77], [2.27, 6.43, 11.77], [0.0, 6.43, 14.04], [-2.27, 4.82, 14.04], [-4.54, 3.21, 14.04], [-2.27, 3.21, 16.32], [0.0, 8.03, 16.32], [2.27, 6.43, 16.32], [0.0, 6.43, 18.59], [-2.27, 4.82, 18.59], [0.0, 9.64, 18.59], [-2.27, 3.21, 20.86], [0.0, 8.03, 20.86], [2.27, 6.43, 20.86], [-0.01, 6.43, 23.1], [-2.27, 4.8, 23.14], [-4.51, 3.21, 23.14], [-2.29, 3.27, 25.56], [0.01, 8.05, 25.38], [2.26, 6.5, 25.31], [0.04, 6.19, 27.6], [-2.3, 3.57, 28.72], [-0.27, 9.42, 27.78], [2.65, 7.18, 40.92], [-2.27, 3.43, 40.92], [-0.76, 2.35, 38.88], [1.13, 8.25, 38.81], [-2.27, 3.43, 36.74], [2.65, 7.18, 36.71], [1.13, 8.25, 34.6], [-0.77, 2.36, 34.59], [2.62, 7.23, 32.5], [-2.29, 3.43, 32.44], [-1.47, 7.73, 30.26], [1.2, 8.22, 30.16], [-3.41, 11.46, 40.92], [0.76, 1.29, 40.92], [-6.82, 6.64, 38.88], [4.16, 6.1, 38.81], [0.76, 1.28, 36.74], [-3.41, 11.46, 36.71], [4.17, 6.11, 34.61], [-6.81, 6.63, 34.61], [-3.4, 11.44, 32.5], [0.77, 1.29, 32.48], [1.55, 5.58, 30.34], [4.15, 6.11, 30.61], [-0.38, 9.32, 40.92], [-5.3, 5.57, 40.92], [-3.79, 4.5, 38.88], [-1.9, 10.39, 38.81], [-5.3, 5.57, 36.74], [-0.38, 9.32, 36.71], [-1.88, 10.39, 34.59], [-3.79, 4.49, 34.58], [-0.35, 9.3, 32.4], [-5.33, 5.56, 32.45], [-4.59, 9.91, 30.28], [-1.96, 10.42, 30.36], [0.38, 3.96, 40.92], [-0.0, 6.64, 40.92], [1.51, 5.57, 38.88], [-1.14, 5.03, 38.81], [0.0, 6.64, 36.74], [0.38, 3.96, 36.71], [-1.14, 5.04, 34.6], [1.51, 5.57, 34.59], [0.34, 3.99, 32.45], [0.01, 6.65, 32.44], [-3.82, 4.53, 30.31], [-1.17, 5.06, 30.3], [-5.68, 8.25, 40.92], [3.03, 4.5, 40.92], [-4.55, 9.85, 38.88], [1.89, 2.89, 38.81], [3.03, 4.5, 36.74], [-5.68, 8.25, 36.71], [1.89, 2.88, 34.59], [-4.54, 9.85, 34.6], [-5.68, 8.25, 32.49], [3.01, 4.5, 32.5], [-0.74, 2.32, 30.31], [1.9, 2.89, 30.45], [-2.65, 6.1, 40.92], [-3.03, 8.79, 40.92], [-1.52, 7.71, 38.88], [-4.17, 7.17, 38.81], [-3.03, 8.78, 36.74], [-2.65, 6.11, 36.71], [-4.16, 7.17, 34.59], [-1.51, 7.71, 34.59], [-2.62, 6.09, 32.46], [-3.0, 8.78, 32.44], [-6.85, 6.61, 30.23], [-4.16, 7.22, 30.51]], "largest_force_eV_per_A": 0.015}, "notes_on_the_results": {"warnings": ["The Fermi level has reached r²SCAN's own valence band, whose carriers hold it back, so the barriers are less sure. The edges are read just behind the relaxed atoms.", "A negative barrier's size isn't reliable, since the edges were corrected after the charge had settled, and the k-mesh misses the band's extremum. It means that there is little or no barrier, and that the other is about the gap.", "The interface has rearranged, moving an atom of Ni in YNiBi by 1.6 Å. The work includes that, and another search could end elsewhere."]}, "run_times": ["structure search with the learned potential PET-MAD and D3 (162 atoms): 274 s on 16 vCPUs (AMD EPYC).", "r²SCAN+rVV10 potentials and edges of a bulk crystal in our DFT code (3 atoms): 10 s on 16 vCPUs (AMD EPYC).", "HSE06 band edges of a bulk crystal in our DFT code (3 atoms): 12 s on 16 vCPUs (AMD EPYC).", "r²SCAN+rVV10 relaxation of a slab in our DFT code, 5 runs (72 to 162 atoms): 34 to 325 s each on 16 vCPUs (AMD EPYC, Intel Xeon).", "r²SCAN+rVV10 single point of a slab in our DFT code, 2 runs (162 atoms): 234 to 505 s each on 60 vCPUs (AMD EPYC, Intel Xeon).", "r²SCAN+rVV10 single point of a slab in our DFT code, 3 runs (72 to 90 atoms): 14 to 193 s each on 16 vCPUs (AMD EPYC)."]}